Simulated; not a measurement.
{"formula": "Eu2AtBr3", "space_group": "P6_3mc", "property": "Bader charges", "method": {"name": "r²SCAN+rVV10, with Bader's analysis of the density", "program": "our DFT code", "known_error": "In our tests on over 100 crystals, our DFT code's and VASP's mean charges of an element differed by 0.01 e in the median, and by about 0.3 e at most, in perchlorates, where our DFT code's match a calculation with all the electrons."}, "notes": ["Sites are numbered by element in the order of the structure's list, and are given only where an element's atoms differ by 0.05 e or more.", "A Bader charge is not an oxidation state: in a salt it's usually smaller, and in an alloy it also counts how the atoms share the space.", "Our own script averages the atoms' charges, and gives any maximum of the density on a bond between two like atoms of a non-metal or metalloid to those atoms.", "The values leave out spin–orbit coupling.", "The remaining notes are on the crystal's structure and ground state.", "Nearly all the compounds of At from which the hull is built are copies of like elements' compounds, so a missing competing phase is likelier than usual.", "r²SCAN can make the volume of a compound of divalent Eu 5% too small. Spin–orbit coupling, left out unless a result names it, is strong in At. In our r²SCAN tests it raised four astatides' formation energies by 0.2 eV per At atom, lowered KAtF₄'s by as much, and narrowed the astatides' gaps by up to 0.9 eV.", "r²SCAN puts europium's filled 4f states too high, so the real gap may be much wider than r²SCAN's.", "With spin–orbit coupling a gap in r²SCAN+rVV10 is usually too narrow, so it needn't be nearer the real one than the gap without.", "r²SCAN+rVV10 can choose the wrong magnetic order, or give one to a crystal that really has none."], "caution": "The crystal's structure or ground state is in some doubt; see the notes after the results.", "structure": {"cell": {"a": 4.537, "c": 25.394}, "sites": [["Eu", "2b", "1/3", "2/3", 0], ["Eu", "2b", "1/3", "2/3", 0.2668], ["At", "2b", "1/3", "2/3", 0.5802], ["Br", "2a", 0, 0, 0.2069], ["Br", "2a", 0, 0, 0.4414], ["Br", "2b", "1/3", "2/3", 0.8276]], "relaxed_in": "r²SCAN+rVV10", "starting_structure": "a guess, made by putting other elements into another crystal's structure, with its cell estimated from like compounds, by learned potentials and a fit to DFT's volumes"}, "values": {"mean_charges_e": {"Eu": 1.51, "At": -0.69, "Br": -0.77}, "charges_of_unlike_sites_e": {"Eu1": 1.47, "Eu2": 1.54}, "mean_basin_volumes_Å3": {"Eu": 21.9, "At": 55.3, "Br": 41.7}}, "ground_state": {"method": "r²SCAN+rVV10", "program": "our DFT code", "energy_above_hull_meV_per_atom": 62, "magnetic_order": "ferromagnetic", "kind_of_order_is_decided_in_this_method": false}, "notes_on_the_results": {"notes": ["The remaining notes are on the crystal's structure and ground state.", "The magnetic order is undecided, since the lowest states are too close to rank with confidence.", "The gap depends on the order: in r²SCAN+rVV10 and on the same k-points, another state, with opposed spins and no net moment, has a gap that is 0.05 eV wider."]}, "run_times": {"this_property": ["Our DFT code, r²SCAN+rVV10 single point with Bader charges (12 atoms, 128 k-points, spin-polarised): 80 s on 16 vCPUs (Intel Xeon)."]}}